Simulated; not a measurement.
{"property": "segregation of a dopant, solute or vacancy to a planar fault", "host": "Ti", "host_structure": "hcp", "fault": "top of the slip by 1/3[-1 2 -1 0] on (1 0 -1 0)", "guest": "Ag on a site of Ti", "series": ["Guests on sites of Ti at the top of the slip by 1/3[-1 2 -1 0] on (1 0 -1 0) in hcp Ti"], "definition": "A negative one means that the fault binds the guest. The crystal has slipped by 0.35 of the vector, where its energy is highest, so a negative one lowers the barrier to slip.", "method": "r²SCAN, with plane waves and PAW, in a fixed periodic cell of 144 sites, in which the faults lie 23 Å apart and the guest 11.0 Å from its images. The learned potential PET-MAD, which knows no charge, relaxed 15 starts, with the guest or its neighbours pushed off each site. r²SCAN relaxed every atom, from each ideal site, keeping each start's symmetry, with each atomic plane's centre held sideways. The plane waves faded out smoothly about a cutoff of 420 eV, with Gaussian smearing of 0.2 eV, and energies are taken to zero width. It was relaxed on 3×3×1 k-points, and its energy is on 6×6×2. The DFT code's search for lower electronic states ran on each final structure, on the coarser mesh, and included magnetic ones. PBEsol and RPBE repeated the main sites as single points on r²SCAN's structures, at 330 and 330 eV. The structures were scaled by 0.989 for PBEsol and 1.011 for RPBE, which brings the pure host to that functional's own volume. There is no spin–orbit coupling, and no vibration or temperature. Neighbours are listed out to 3.51 Å, or to 1.22 times the nearest one's distance if that is more.", "known_errors": "These segregation energies haven't been checked against measurements. Wider or longer cells, or denser k-meshes, moved the energies of ten substitutional solutes in nonmagnetic elemental metals by 0.005 eV (5%) on average, and at most by 0.02. Larger cells weren't tried in compounds. A search with three times the starts and no symmetry changed one of 13 cases drawn at random, none of them an interstitial, by over 0.01 eV. That was Ni in TiN, by 0.06, which can leave its site in several directions. A metal's expansion is an estimate, corrected by the finer mesh's stress and a guessed stiffness, and can differ by 0.05 Å from its relaxed structure's.", "doubts": ["Some of these results are doubtful; see the notes after them."], "segregation_energy_on_the_site_nearest_the_fault's_middle_eV": {"PBEsol": 0.032, "RPBE": -0.016}, "lowest_site_near_the_fault": {"height_ang": -1.85, "segregation_energy_eV": {"PBEsol": -0.151, "RPBE": -0.211}}, "clean_fault_r2SCAN": {"energy_mJ_per_m2": 294, "expansion_along_the_normal_ang": 0.18, "volume_for_each_site_ang3": 17.45}, "perfect_crystal_r2SCAN": {"space_group": "P6_3/mmc (194)", "unstrained_cell_to_which_the_indices_refer": {"a_ang": 2.936, "b_ang": 2.936, "c_ang": 4.639, "alpha": 90.0, "beta": 90.0, "gamma": 120.0}, "bulk_modulus_at_fixed_shape_and_sites_GPa": 117}, "structures_r2SCAN": {"about": "The atoms are those nearest the guest, in Å from it, with z along the fault's normal.", "cell_ang": [[5.872, -9.278, 0.0], [5.872, 9.278, 0.0], [0.44, 0.0, 23.067]], "at_a_height_of_-0.81_ang": ["Ag 0.000 0.000 0.000", "Ti 0.567 0.000 2.609", "Ti -1.372 2.325 -1.075", "Ti -1.372 -2.325 -1.075", "Ti -2.953 0.000 -0.022", "Ti 1.527 2.309 -1.042", "Ti 1.527 -2.309 -1.042", "Ti -1.375 0.000 -2.694", "Ti 1.509 0.000 -2.645", "Ti -0.971 2.395 1.628", "Ti -0.971 -2.395 1.628", "Ti 3.108 0.000 0.137", "Ti 2.022 2.342 1.668", "Ti 2.022 -2.342 1.668", "Ti -2.426 0.000 2.637", "Ti 0.072 2.344 -3.559", "Ti 0.072 -2.344 -3.559", "Ti 3.455 0.000 2.732", "Ti 0.065 4.608 -0.055", "Ti 0.065 -4.608 -0.055", "Ti -3.889 -2.307 1.601", "Ti -3.889 2.307 1.601", "Ti 0.519 2.309 4.192", "Ti 0.519 -2.309 4.192", "Ti -4.327 -2.320 -1.054", "Ti -4.327 2.320 -1.054", "Ti -4.326 0.000 -2.625", "Ti -2.856 -2.317 -3.550", "Ti -2.856 2.317 -3.550", "Ti 4.449 0.000 -2.613"], "at_the_reference": ["Ag 0.000 0.000 0.000", "Ti 0.002 -2.324 -1.694", "Ti 0.002 2.324 -1.694", "Ti -1.473 -2.329 0.864", "Ti -1.473 2.329 0.864", "Ti 1.476 -2.329 0.863", "Ti 1.476 2.329 0.863", "Ti 1.428 0.000 2.568", "Ti -1.426 0.000 2.569", "Ti -2.944 0.000 -0.058", "Ti 2.946 0.000 -0.058", "Ti -1.512 0.000 -2.533", "Ti 1.516 0.000 -2.533", "Ti -2.949 -2.351 -1.703", "Ti -2.949 2.351 -1.703", "Ti 2.952 -2.351 -1.703", "Ti 2.952 2.351 -1.703", "Ti 0.001 -2.355 3.426", "Ti 0.001 2.355 3.426", "Ti 0.002 4.570 -0.014", "Ti 0.002 -4.570 -0.014", "Ti -1.471 -2.318 -4.223", "Ti -1.471 2.318 -4.223", "Ti 1.473 -2.318 -4.223", "Ti 1.473 2.318 -4.223", "Ti -4.375 0.000 2.511", "Ti 4.378 0.000 2.511", "Ti -2.924 -2.320 3.402", "Ti -2.924 2.320 3.402", "Ti 2.927 -2.320 3.402"]}, "notes_on_the_results": {"doubts": ["r²SCAN gave the host's atoms moments of up to 0.66 μB, though it isn't a magnet, and magnetised the fault even without a guest. It tends to overstate metals' magnetism."]}, "run_times": ["r²SCAN relaxation of the perfect crystal, in the DFT code (2 atoms): 17 s on 8 vCPUs (AMD EPYC).", "r²SCAN single points of the perfect crystal, in the DFT code (18 atoms): 259 s on 8 vCPUs (AMD EPYC).", "r²SCAN relaxations and single points along a slip, in the DFT code, 2 runs (18 atoms): 1,032 to 3,156 s each on 16 vCPUs (AMD EPYC).", "a search of a guest's sites and forms on the learned potential PET-MAD (144 atoms): 26 s on 16 vCPUs (AMD EPYC).", "r²SCAN runs of the wide cell without a guest, in the DFT code, 2 runs (144 atoms): 235 to 595 s each on 16 vCPUs (AMD EPYC, Intel Xeon).", "r²SCAN relaxation and single point of a guest at one site, in the DFT code, 5 runs (144 atoms): 5,225 to 10,397 s each on 32 vCPUs (AMD EPYC, Intel Xeon).", "PBEsol search for the perfect crystal's volume, in the DFT code (2 atoms): 5 s on 8 vCPUs (AMD EPYC).", "PBEsol single points on r²SCAN's structures, in the DFT code, 3 runs (144 atoms): 888 to 1,266 s each on 16 vCPUs (AMD EPYC, AMD EPYC 9755).", "RPBE search for the perfect crystal's volume, in the DFT code (2 atoms): 7 s on 8 vCPUs (AMD EPYC).", "RPBE single points on r²SCAN's structures, in the DFT code, 3 runs (144 atoms): 1,120 to 2,409 s each on 16 vCPUs (AMD EPYC, AMD EPYC 9755)."]}